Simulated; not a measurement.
{"formula": "NiRu2Ga3", "space_group": "Cmmm", "property": "plasma frequency and Fermi velocity", "method": {"name": "r²SCAN", "program": "The DFT code and BoltzTraP2 26.3.1", "known_error": "In our tests on 28 metals, its plasma frequencies missed the measured ones by 13% in the median and were mostly too high, most of all in the magnets Fe and FeSn, at 1.7 and 2.6 times the measured."}, "notes": ["BoltzTraP2 interpolated the bands from 432 irreducible k-points. The sums over the Fermi surface are at 300 K, without spin–orbit coupling. The plasma frequency is Drude's, unscreened. All electrons are taken to have one mean free path λ, which isn't calculated. Correlations that make electrons heavier are left out."], "structure": {"cell": {"a": 4.108, "b": 12.458, "c": 3.056}, "sites": [["Ni", "2a", 0, 0, 0], ["Ru", "4i", 0, 0.3406, 0], ["Ga", "2c", 0.5, 0, 0.5], ["Ga", "4j", 0, 0.1675, 0.5]], "relaxed_in": "r²SCAN", "starting_structure": "a guess, made by putting other elements into another crystal's structure, and relaxing or resizing it with learned potentials"}, "values": {"plasma_frequency_eV": 4.73, "rms_fermi_velocity_1e5_m_per_s": 7.14, "resistivity_times_mean_free_path_1e-16_ohm_m2": 16.2, "lowest_plasma_frequency_eV": 4.08, "highest_plasma_frequency_eV": 5.27, "resistivity_times_mean_free_path_along_best_axis_1e-16_ohm_m2": 13.4, "resistivity_times_mean_free_path_along_worst_axis_1e-16_ohm_m2": 22.0}, "ground_state": {"method": "r²SCAN", "program": "dft", "energy_above_hull_meV_per_atom": 0, "magnetic_order": "none"}, "notes_on_the_results": {"notes": ["The plasma frequency is 5.27 eV along a, 4.77 along b and 4.08 along c, with a root mean square of 4.73. On their own k-mesh, these sums have 0.22 states per eV and atom at the Fermi level.", "The resistivity times λ is 13.4 × 10⁻¹⁶ Ω m² along a, 15.3 along b and 22.0 along c, with a harmonic mean of 16.2."]}, "run_times": {"this_property": ["r²SCAN single point with band energies, 2 runs (6 atoms, 560 k-points): 16 s (bands at 170 k-points) and 22 s (bands at 320 k-points) on 4 vCPUs (AMD EPYC).", "r²SCAN single point with band energies (6 atoms, 560 k-points, bands at 432 k-points): 7 s on 16 vCPUs (AMD EPYC).", "BoltzTraP2, band interpolation and Boltzmann transport, 2 runs (6 atoms, 5 bands): 10 s (170 irreducible k-points) and 11 s (432 irreducible k-points) on 4 vCPUs (AMD EPYC).", "Together these used 5.8 vCPU-minutes."]}}